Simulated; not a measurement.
{"material": "R-3c LaCuO₃(10-14) on Pnma YCrO₃(001)", "family": "metals on semiconductors and insulators", "design": {"substrate": "YCrO3", "film": "LaCuO3", "fit": 1}, "method": "One abrupt interface between two stoichiometric slabs in vacuum, at 0 K, with the film strained to the substrate. Indices are on the axes of each space group's standard setting. Each crystal was relaxed beforehand in r²SCAN+rVV10 in VASP. The learned potential PET-MAD ranked its faces and endings, and with D3 chose the arrangement, and but for magnetic metals and some other magnets set the film's thinning and inner displacements and each slab's far face, which DFT holds as they are. r²SCAN+rVV10 in our DFT code (PAW, 480 eV, dipole correction) relaxed up to 6 Å on each side of the interface, and the same atoms of each slab alone, for up to three pairs of endings. The values are those of the pair with the highest work of separation less the cost of its two cuts, which is the potential's less what the bare slabs gain in DFT. Band edges are those of the unstrained bulk crystals in HSE06, plus any spin–orbit shift from r²SCAN in VASP, lined up by the atoms' potentials in each slab's middle, and followed to the interface along any field there.", "check_against_measurements": {"summary": "The barriers were compared with published measurements on 249 pairs, whatever face was measured and with a pair's two barriers related by its measured gap, and were 0.45 eV off for electrons and 0.53 for holes (root mean square), with the largest misses on wide gaps. Their differences between two substrates under one metal beat predicting none, though for electrons only narrowly without the gaps of over 5 eV, but those between two metals on one substrate didn't: they were 0.44 eV off against 0.38, though 70% of those measured at 0.2 eV or more had the right sign. The works were compared with those of 62 pairs, mostly from liquid drops on ceramics or glass and then raised by 28% (the median by which the solid metals' calculated surface energies exceed their liquids' measured surface tensions), and were 0.76 J/m² too high on average, most of all on nitrides, SiC and diamond, and their differences were worse than predicting none (1.04 against 0.54 J/m²). The dipole is unchecked. Where two metals' barriers were calculated to differ by 0.65 eV or more, the measured difference was typically a third of that, so a ranking of metals is the calculation's, and may not hold in real contacts. The 25 electron barriers that were calculated at 0.6 eV or less, with 1.5 eV or more for holes, were 0.5 eV too low on average. About a fifth of the library was added after this comparison: most of its magnets, ordered alloys and semimetals, every crystal of over 24 atoms, and those with Pr, Nd or a noble gas. Eleven electron barriers with those metals, seven of them Cr's, were then 0.77 eV off, or 0.43 without Cr on BN, which was 2.2 eV too low. Three more were stopped unfinished.", "properties": {"electron barrier": {"bar": "missed, with an error in a change of substrate of 0.63 eV, against a bar of 0.40 and 1.31 for predicting no change", "least_change_taken_as_resolved": "0.65 eV"}, "hole barrier": {"bar": "missed, with an error in a change of substrate of 0.80 eV, against a bar of 0.40 and 1.71 for predicting no change", "least_change_taken_as_resolved": "0.8 eV"}}, "failed": {"a barrier's change between two metals on one substrate": "an error of 0.44 eV, against a bar of 0.40 and 0.38 for predicting no change", "work of separation": "an error in a change of 1.04 J/m², against a bar of 0.45 and 0.54 for predicting no change"}}, "known_limit": "Against measurements of liquid metals on crystals with a gap, this method's works of separation did worse than predicting no change. They are those of ideal, clean faces, and can be many times the measured ones, above all on diamond, SiC and nitrides.", "warnings": ["HSE06 can miss a magnet's gap by over 1 eV. It makes those of iron(III)'s and chromium(III)'s oxides too wide, and those of manganese(II)'s compounds too narrow.", "Nothing tests how far the two crystals would react in time, or whether this interface could be grown. Other faces, endings or oxygen contents can give very different values."], "caution": "Some of these results are doubtful; see the notes after them.", "substrate": {"formula": "YCrO3", "space_group": "Pnma", "lattice_lengths_A": [5.527, 7.524, 5.227], "face": "(001)", "cells_in_the_ending": 1, "outer_planes_before_relaxing": "O₂, O at 0.5 Å, Y₂Cr₂ at 1.0 Å, O at 1.6 Å", "on_the_relaxed_bare_face": "each element's outermost atom lies at a depth of 0.0 Å for O, 0.8 Å for Y and 0.9 Å for Cr", "space_group_note": "The group is that without the spins. The cell was relaxed in a magnetic order of lower symmetry.", "hse06_gap_eV": 4.43, "r2scan_rvv10_gap_without_spin_orbit_coupling_eV": 2.53, "spin_orbit_coupling_included": false, "bare_ionisation_energy_eV": 6.17, "bare_electron_affinity_eV": 1.74}, "film": {"formula": "LaCuO3", "space_group": "R-3c", "lattice_lengths_A": [5.47, 5.47, 13.144], "face": "(10-14)", "cells_in_the_ending": 1, "outer_planes_before_relaxing": "O₂, La₂Cu₂O₂ at 1.2 Å, O₄ at 2.6 Å (the cut goes through a plane of O₄, and leaves it partly filled, with O₂)", "on_the_relaxed_bare_face": "each element's outermost atom lies at a depth of 0.0 Å for O, 0.9 Å for Cu and 1.1 Å for La", "note": "The lattice lengths are the unstrained crystal's, and the bare levels the strained film's.", "bare_work_function_eV": 6.05}, "fit": "1 cell of LaCuO₃(10-14) on 1 of YCrO₃(001), with [1-210] along [100], in 41.6 Å² and 120 atoms; the film is strained by +1.1% and −2.1% in the plane and +0.6% along its normal", "values": {"electron_barrier_eV": 3.13, "hole_barrier_eV": 1.31, "work_of_separation_J_per_m2": 3.42, "shortest_distance_across_A": 1.88, "interface_dipole_eV": 1.18}, "standard_errors": {"work_of_separation_J_per_m2": 0.02, "interface_dipole_eV": 0.03}, "definitions": {"electron_barrier_eV": "The substrate's conduction edge less the Fermi level.", "hole_barrier_eV": "The Fermi level less the substrate's valence edge.", "work_of_separation_J_per_m2": "The energy to part the interface into two relaxed slabs, with the film still strained.", "shortest_distance_across_A": "The shortest distance between an atom of the substrate and one of the film.", "interface_dipole_eV": "How far joining raises the film's levels against the substrate's, from where a common vacuum level puts them.", "standard_errors": "Rough allowances for tied endings, a field in a slab, charge in r²SCAN's bands or a semimetal's gap on the k-mesh. They aren't statistical, and leave out the method's own error."}, "search": ["the learned potential PET-MAD, with D3's dispersion, relaxed 30 placings of 2 pairs of endings, and has a work of separation of 3.01 J/m² for this one", "YCrO₃ ends, before relaxing and in one cell of its face, in O₂, O at 0.5 Å, Y₂Cr₂ at 1.0 Å, O at 1.6 Å", "LaCuO₃ ends, before relaxing and in one cell of its face, in O₂, La₂Cu₂O₂ at 1.2 Å, O₄ at 2.6 Å (the cut goes through a plane of O₄, and leaves it partly filled, with O₂)", "the potential has no spin, and was given Ga in place of Cr"], "other_endings": ["in the same DFT with LaCuO₃ ending in O₂, La₂Cu₂O₂ at 1.5 Å, O₄ at 2.8 Å (the cut goes through a plane of O₄, and leaves it partly filled, with O₂), which ranks 0.05 J/m² behind: electron barrier 3.13 eV, hole barrier 1.30 eV, dipole +1.11 eV and work of separation 3.46 J/m², with a bare work function of 5.99 eV for LaCuO₃ and O–Cr nearest across (its joined cell's furthest atom, of O, moved 2.75 Å; less sure, for a rearranged joined cell)", "another pair of endings ties with the first, in this ranking or in the potential's alone, so its values could have come first"], "bonding": "shortest distance across 1.88 Å (O–Cr, the film's atom first); contacts within 1.17 times their covalent radii and 0.7 Å of both atoms' shortest: O–Cr 4.8 per nm² at 1.88–1.89 Å, Cu–O 4.8 per nm² at 2.06 Å, O–Y 9.6 per nm² at 2.28–2.85 Å, La–O 2.4 per nm² at 2.41 Å", "magnetism": ["bulk YCrO₃ is antiferromagnetic, with 2.8 µB on Cr, which came lowest from 4 collinear starts in VASP's r²SCAN before it was relaxed, by 7 meV for each magnetic atom; longer and non-collinear orders weren't tried, and the real crystal's may differ", "in our DFT code's spheres, which differ from VASP's, its magnetic atoms nearest the interface have 2.1 µB on Cr, against 2.2 µB on Cr at the bare face; inside the slab they have 2.3 µB on Cr", "YCrO₃'s cells are counted as magnetic ones, and its slab's moments needn't cancel", "YCrO₃'s edges leave out spin–orbit coupling", "with spins started as in the bulk, the joined cell has −0.1 µB, and its parts 0.0"], "moments_of_the_structures_atoms_bohr_magnetons": [-0.03, 0.03, -0.0, -0.0, 2.25, -2.25, 0.0, -0.0, 0.0, -0.0, 0.0, -0.0, -0.0, 0.0, -2.32, 2.32, -0.0, 0.0, 0.0, -0.0, -0.0, 0.0, -0.0, -0.0, 2.33, -2.33, -0.0, -0.0, 0.0, -0.0, -0.0, 0.0, 0.0, -0.0, -2.33, 2.33, -0.0, -0.0, 0.0, -0.0, 0.0, -0.0, -0.0, 0.0, 2.32, -2.32, 0.0, -0.0, -0.0, 0.0, -0.0, 0.0, -0.0, -0.0, -2.29, 2.3, -0.0, -0.0, 0.01, -0.01, 0.01, -0.01, -0.0, 0.0, 2.06, -2.08, 0.0, -0.0, 0.07, -0.07, 0.02, -0.02, 0.0, -0.0, -0.09, 0.07, -0.01, 0.01, -0.04, 0.03, 0.01, -0.02, 0.0, -0.0, -0.45, 0.44, -0.02, 0.02, -0.04, 0.05, -0.03, 0.03, -0.0, 0.0, -0.61, 0.61, 0.0, -0.0, -0.03, 0.02, 0.01, -0.01, -0.0, 0.0, -0.66, 0.65, 0.0, -0.0, -0.0, 0.02, -0.0, -0.01, 0.0, 0.0, -0.71, 0.72, 0.0, -0.0, 0.08, -0.08], "structure": {"cell_A": [[5.527, 0.0, 0.0], [0.0, 7.524, 0.0], [0.0, 0.0, 44.8]], "symbols": "O O O Y Cr Cr Y O O O O O O Y Cr Cr Y O O O O O O Y Cr Cr Y O O O O O O Y Cr Cr Y O O O O O O Y Cr Cr Y O O O O O O Y Cr Cr Y O O O O O O Y Cr Cr Y O O O O O La La Cu Cu O O O O O O La La Cu Cu O O O O O O La La Cu Cu O O O O O O La La Cu Cu O O O O O O La La Cu Cu O O O O", "substrate_atoms": 70, "positions_from_the_learned_potential_A": [[1.85, 3.59, 6.82], [1.85, 0.17, 6.82], [0.12, 5.64, 7.22], [2.95, 1.88, 7.61], [0.18, 7.49, 7.72], [0.18, 3.79, 7.72], [2.45, 5.64, 7.62], [5.23, 1.88, 7.89], [3.91, 4.14, 8.68], [3.91, 7.14, 8.68], [1.08, 4.11, 9.39], [1.08, 7.18, 9.39], [2.55, 1.88, 9.75], [5.15, 5.64, 10.16], [2.78, 7.52, 10.3], [2.78, 3.77, 10.3], [0.35, 1.88, 10.38], [2.97, 5.64, 10.85], [4.42, 3.33, 11.33], [4.43, 0.43, 11.33], [1.67, 3.35, 11.92], [1.67, 0.41, 11.92], [0.2, 5.64, 12.37], [3.14, 1.88, 12.83], [0.0, 0.0, 12.92], [0.0, 3.76, 12.92], [2.39, 5.64, 13.02], [5.33, 1.88, 13.48], [3.86, 4.17, 13.93], [3.86, 7.12, 13.93], [1.1, 4.17, 14.53], [1.1, 7.12, 14.53], [2.57, 1.88, 14.98], [5.15, 5.64, 15.44], [2.76, 0.0, 15.54], [2.76, 3.76, 15.54], [0.38, 1.88, 15.63], [2.96, 5.64, 16.09], [4.43, 3.35, 16.54], [4.43, 0.41, 16.54], [1.67, 3.35, 17.14], [1.67, 0.41, 17.14], [0.2, 5.64, 17.59], [3.14, 1.88, 18.06], [0.0, 0.0, 18.15], [0.0, 3.76, 18.15], [2.39, 5.64, 18.25], [5.33, 1.88, 18.71], [3.85, 4.17, 19.15], [3.85, 7.12, 19.15], [1.09, 4.18, 19.73], [1.09, 7.11, 19.73], [2.57, 1.88, 20.19], [5.15, 5.64, 20.68], [2.77, 0.0, 20.78], [2.77, 3.76, 20.78], [0.38, 1.88, 20.9], [2.95, 5.64, 21.35], [4.44, 3.39, 21.75], [4.44, 0.37, 21.75], [1.69, 3.34, 22.34], [1.69, 0.43, 22.34], [0.22, 5.64, 22.83], [3.09, 1.88, 23.41], [0.0, 7.51, 23.34], [0.0, 3.78, 23.35], [2.45, 5.64, 23.59], [5.34, 1.88, 23.82], [3.88, 4.06, 24.42], [3.9, 7.22, 24.43], [4.38, 3.81, 37.98], [0.87, 0.05, 37.98], [5.35, 5.78, 36.94], [5.44, 2.02, 36.93], [2.49, 0.13, 37.03], [2.76, 3.89, 37.04], [2.89, 5.78, 36.96], [2.37, 2.02, 36.95], [1.22, 4.04, 35.92], [4.04, 0.28, 35.92], [1.32, 7.43, 35.37], [3.95, 3.67, 35.37], [2.63, 1.93, 34.28], [2.63, 5.69, 34.28], [5.4, 3.82, 34.24], [5.38, 0.06, 34.24], [0.16, 1.95, 34.27], [5.1, 5.71, 34.27], [3.93, 0.25, 33.03], [1.34, 4.01, 33.03], [4.1, 3.6, 32.8], [1.16, 7.36, 32.8], [5.39, 5.66, 31.53], [5.4, 1.9, 31.53], [2.63, 0.02, 31.53], [2.63, 3.78, 31.53], [2.94, 5.66, 31.53], [2.32, 1.9, 31.53], [1.17, 4.0, 30.27], [4.06, 0.16, 30.21], [1.3, 7.31, 30.14], [3.93, 3.64, 30.08], [2.66, 1.86, 28.87], [2.63, 5.63, 28.86], [5.41, 3.75, 28.82], [5.42, 0.03, 28.82], [0.13, 1.89, 28.98], [5.18, 5.65, 28.7], [4.07, 0.26, 27.36], [1.38, 3.69, 27.56], [4.11, 3.51, 27.32], [1.34, 0.08, 27.5], [5.31, 5.65, 26.21], [0.04, 1.88, 26.19], [2.66, 7.52, 26.05], [2.67, 3.77, 26.06], [2.8, 5.64, 26.4], [2.58, 1.88, 25.66], [1.1, 4.12, 24.91], [1.12, 7.15, 24.89]], "relaxed_positions_A": [[1.85, 3.59, 6.82], [1.85, 0.17, 6.82], [0.12, 5.64, 7.22], [2.95, 1.88, 7.61], [0.18, 7.49, 7.72], [0.18, 3.79, 7.72], [2.45, 5.64, 7.62], [5.23, 1.88, 7.89], [3.91, 4.14, 8.68], [3.91, 7.14, 8.68], [1.08, 4.11, 9.39], [1.08, 7.18, 9.39], [2.55, 1.88, 9.75], [5.15, 5.64, 10.16], [2.78, 7.52, 10.3], [2.78, 3.77, 10.3], [0.35, 1.88, 10.38], [2.97, 5.64, 10.85], [4.42, 3.33, 11.33], [4.43, 0.43, 11.33], [1.67, 3.35, 11.92], [1.67, 0.41, 11.92], [0.2, 5.64, 12.37], [3.14, 1.88, 12.83], [0.0, 0.0, 12.92], [0.0, 3.76, 12.92], [2.39, 5.64, 13.02], [5.33, 1.88, 13.48], [3.86, 4.17, 13.93], [3.86, 7.12, 13.93], [1.1, 4.17, 14.53], [1.1, 7.12, 14.53], [2.57, 1.88, 14.98], [5.15, 5.64, 15.44], [2.76, 0.0, 15.54], [2.76, 3.76, 15.54], [0.38, 1.88, 15.63], [2.96, 5.64, 16.09], [4.43, 3.35, 16.54], [4.43, 0.41, 16.54], [1.67, 3.35, 17.14], [1.67, 0.41, 17.14], [0.2, 5.64, 17.59], [3.14, 1.88, 18.06], [0.0, 0.0, 18.15], [0.0, 3.76, 18.15], [2.39, 5.64, 18.25], [5.33, 1.88, 18.71], [3.86, 4.17, 19.16], [3.86, 7.12, 19.15], [1.1, 4.17, 19.74], [1.1, 7.12, 19.74], [2.57, 1.88, 20.2], [5.15, 5.64, 20.68], [2.76, -0.0, 20.76], [2.76, 3.77, 20.76], [0.36, 1.88, 20.87], [2.94, 5.64, 21.33], [4.42, 3.38, 21.76], [4.42, 0.38, 21.76], [1.65, 3.35, 22.33], [1.65, 0.42, 22.33], [0.21, 5.64, 22.81], [3.09, 1.88, 23.37], [0.01, 7.53, 23.36], [0.0, 3.76, 23.36], [2.43, 5.64, 23.55], [5.35, 1.88, 23.81], [3.86, 4.06, 24.34], [3.87, 7.23, 24.35], [4.39, 3.81, 37.99], [0.89, 0.05, 37.99], [5.36, 5.79, 36.95], [5.45, 2.03, 36.95], [2.51, 0.14, 37.05], [2.78, 3.9, 37.05], [2.9, 5.79, 36.97], [2.39, 2.02, 36.96], [1.23, 4.05, 35.93], [4.06, 0.28, 35.93], [1.33, 7.44, 35.38], [3.96, 3.67, 35.38], [2.64, 1.94, 34.3], [2.64, 5.7, 34.3], [5.42, 3.83, 34.25], [5.4, 0.07, 34.25], [0.18, 1.96, 34.28], [5.11, 5.72, 34.28], [3.94, 0.26, 33.04], [1.35, 4.02, 33.04], [4.12, 3.61, 32.81], [1.18, 7.37, 32.81], [5.4, 5.67, 31.54], [5.41, 1.91, 31.54], [2.65, 0.03, 31.54], [2.65, 3.79, 31.54], [2.95, 5.67, 31.54], [2.34, 1.91, 31.54], [1.18, 4.03, 30.26], [4.08, 0.17, 30.22], [1.32, 7.29, 30.13], [3.94, 3.64, 30.08], [2.7, 1.86, 28.86], [2.64, 5.62, 28.86], [5.43, 3.75, 28.82], [5.45, 0.03, 28.82], [0.19, 1.89, 29.0], [5.17, 5.66, 28.69], [4.12, 0.3, 27.37], [1.41, 3.7, 27.54], [4.16, 3.48, 27.32], [1.36, 0.07, 27.48], [5.3, 5.66, 26.23], [0.09, 1.89, 26.21], [2.69, 7.52, 26.01], [2.69, 3.77, 26.01], [2.84, 5.65, 26.37], [2.57, 1.88, 25.58], [1.06, 4.16, 24.88], [1.07, 7.12, 24.85]], "largest_force_eV_per_A": 0.049}, "notes_on_the_results": {"warnings": ["The joined cell has rearranged, moving an atom of O in LaCuO₃ by 2.5 Å, and another search could end elsewhere."]}, "run_times": ["structure search with the learned potential PET-MAD and D3 (120 atoms): 332 s on 16 vCPUs (AMD EPYC).", "r²SCAN+rVV10 potentials and edges of a bulk crystal in our DFT code (20 atoms): 12 s on 16 vCPUs (AMD EPYC).", "HSE06 band edges of a bulk crystal in our DFT code (20 atoms): 19 s on 16 vCPUs (AMD EPYC).", "r²SCAN+rVV10 relaxation of a slab in our DFT code, 5 runs (50 to 120 atoms): 74 to 1,532 s each on 16 vCPUs (Intel Xeon).", "r²SCAN+rVV10 single point of a slab in our DFT code, 2 runs (120 atoms): 253 to 294 s each on 60 vCPUs (AMD EPYC).", "r²SCAN+rVV10 single point of a slab in our DFT code, 3 runs (50 to 70 atoms): 58 to 210 s each on 16 vCPUs (Intel Xeon)."]}